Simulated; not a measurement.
{"material": "Fm-3m NiO(100) on Pnma SrSnO₃(010)", "family": "junctions of semiconductors and insulators", "design": {"substrate": "SrSnO3", "film": "NiO", "fit": 1}, "method": "One abrupt interface between two stoichiometric slabs in vacuum, at 0 K, with the film strained to the substrate. Indices are on the axes of each space group's standard setting. Each crystal was relaxed beforehand in r²SCAN+rVV10 in VASP. The learned potential PET-MAD ranked its faces and endings, and with D3 chose the arrangement, and but for magnetic metals and some other magnets set the film's thinning and inner displacements and each slab's far face, which DFT holds as they are. r²SCAN+rVV10 in our DFT code (PAW, 480 eV, dipole correction) relaxed up to 6 Å on each side of the interface, and the same atoms of each slab alone, for up to three pairs of endings. The values are those of the pair with the highest work of separation less the cost of its two cuts, which is the potential's less what the bare slabs gain in DFT. Band edges are those of the unstrained bulk crystals in HSE06, plus any spin–orbit shift from r²SCAN in VASP, lined up by the atoms' potentials in each slab's middle, and followed to the interface along any field there.", "check_against_measurements": {"summary": "The valence offsets were compared with published measurements on 103 pairs, whatever face was measured, and the conduction offsets on 40, many of them derived from measured gaps. They were 0.91 and 0.93 eV off (root mean square). Half of the valence offsets were within 0.38 eV, but 19 missed by over 1 eV, and the worst by 3.9 eV. Sorted afterwards, those with a face that is said to be made neutral by a partly filled plane, or with a warning of a field, did no better than predicting no change, and those with a gap of over 6 eV were about 1.2 eV off. The work and the dipole are unchecked. About a fifth of the library was added after this comparison: most of its magnets, ordered alloys and semimetals, every crystal of over 24 atoms, and those with Pr, Nd or a noble gas.", "properties": {"valence offset": {"bar": "missed, with a mean error in a change of 0.92 eV, against a bar of 0.35 and 1.76 for predicting no change", "least_change_taken_as_resolved": "0.95 eV"}, "conduction offset": {"bar": "missed, with a mean error in a change of 0.70 eV, against a bar of 0.35 and 1.42 for predicting no change", "least_change_taken_as_resolved": "0.95 eV"}}}, "known_limit": "Our DFT code often warns that a k-mesh, which is shifted off Γ, lacks the crystal's symmetry. For 107 bulk crystals with that warning, the HSE06 gaps were within 0.1 eV of VASP's. Its effect on the slabs is untested.", "warnings": ["HSE06 can miss a magnet's gap by over 1 eV. It makes those of iron(III)'s and chromium(III)'s oxides too wide, and those of manganese(II)'s compounds too narrow.", "Nothing tests how far the two crystals would react in time, or whether this interface could be grown. Other faces, endings or oxygen contents can give very different values."], "substrate": {"formula": "SrSnO3", "space_group": "Pnma", "lattice_lengths_A": [5.719, 8.081, 5.718], "face": "(010)", "cells_in_the_ending": 1, "outer_planes_before_relaxing": "Sn₂O₂, O₂ at 0.6 Å, Sr₂O₂ at 2.3 Å", "on_the_relaxed_bare_face": "each element's outermost atom lies at a depth of 0.0 Å for O, 0.3 Å for Sn and 2.2 Å for Sr", "hse06_gap_eV": 3.57, "r2scan_rvv10_gap_without_spin_orbit_coupling_eV": 2.65, "spin_orbit_coupling_included": true, "bare_ionisation_energy_eV": 7.12, "bare_electron_affinity_eV": 3.54}, "film": {"formula": "NiO", "space_group": "Fm-3m", "lattice_lengths_A": [4.149, 4.149, 4.149], "face": "(100)", "cells_in_the_ending": 1, "outer_planes_before_relaxing": "Ni₂O₂, Ni₂O₂ at 2.1 Å", "on_the_relaxed_bare_face": "each element's outermost atom lies at a depth of 0.0 Å for O and 0.0 Å for Ni", "space_group_note": "The group is that without the spins. The cell was relaxed in a magnetic order of lower symmetry.", "note": "The lattice lengths are the unstrained crystal's, and the bare levels the strained film's.", "hse06_gap_eV": 4.63, "r2scan_rvv10_gap_without_spin_orbit_coupling_eV": 2.4, "spin_orbit_coupling_included": false, "bare_ionisation_energy_eV": 6.01, "bare_electron_affinity_eV": 1.38}, "fit": "2 cells of NiO(100) on 1 of SrSnO₃(010), with [01-1] along [001], in 32.7 Å² and 122 atoms; the film is strained by −2.5% and −2.6% in the plane and +1.6% along its normal", "values": {"valence_offset_eV": 1.06, "conduction_offset_eV": 2.11, "work_of_separation_J_per_m2": 2.28, "shortest_distance_across_A": 2.08, "interface_dipole_eV": -0.05, "alignment": "staggered (type II), with the lower conduction edge in SrSnO₃ and the higher valence edge in NiO"}, "standard_errors": {}, "definitions": {"valence_offset_eV": "The film's valence edge less the substrate's.", "conduction_offset_eV": "The film's conduction edge less the substrate's.", "work_of_separation_J_per_m2": "The energy to part the interface into two relaxed slabs, with the film still strained.", "shortest_distance_across_A": "The shortest distance between an atom of the substrate and one of the film.", "interface_dipole_eV": "How far joining raises the film's levels against the substrate's, from where a common vacuum level puts them."}, "search": ["the learned potential PET-MAD, with D3's dispersion, relaxed 32 placings of 2 pairs of endings, and has a work of separation of 2.40 J/m² for this one", "SrSnO₃ ends, before relaxing and in one cell of its face, in Sn₂O₂, O₂ at 0.6 Å, Sr₂O₂ at 2.3 Å", "NiO ends, before relaxing and in one cell of its face, in Ni₂O₂, Ni₂O₂ at 2.1 Å", "the potential has no spin, and was given Mg in place of Ni"], "other_endings": ["in the same DFT with SrSnO₃ ending in Sr₂O₂, Sn₂O₂ at 1.9 Å, O₂ at 2.3 Å, which ranks 1.26 J/m² behind: valence offset +1.19 eV, conduction offset +2.24 eV, dipole +1.85 eV and work of separation 1.03 J/m², with a bare ionisation energy of 5.35 eV for SrSnO₃ and Ni–O nearest across (its joined cell's furthest atom, of Ni, moved 0.41 Å)"], "bonding": "shortest distance across 2.08 Å (Ni–O, the film's atom first); contacts within 1.17 times their covalent radii and 0.7 Å of both atoms' shortest: Ni–O 6.1 per nm² at 2.08 Å, O–Sn 6.1 per nm² at 2.13 Å", "magnetism": ["bulk NiO is antiferromagnetic, with 1.6 µB on Ni, which came lowest from 3 collinear starts in VASP's r²SCAN before it was relaxed, by 170 meV for each magnetic atom; longer and non-collinear orders weren't tried, and the real crystal's may differ", "in our DFT code's spheres, which differ from VASP's, its magnetic atoms nearest the interface have 1.6 µB on Ni, against 1.5 µB on Ni at the bare face; inside the slab they have 1.6 µB on Ni", "NiO's cells are counted as magnetic ones, and its slab's moments needn't cancel", "with spins started as in the bulk, the joined cell has 0.0 µB, and its parts 0.0"], "moments_of_the_structures_atoms_bohr_magnetons": [-0.0, 0.0, 0.0, 0.0, 0.0, 0.0, 0.0, -0.0, 0.0, 0.0, -0.0, -0.0, 0.0, 0.0, 0.0, 0.0, -0.0, -0.0, 0.0, 0.0, 0.0, -0.0, 0.0, 0.0, 0.0, 0.0, 0.0, 0.0, 0.0, 0.0, 0.0, -0.0, 0.0, 0.0, -0.0, 0.0, 0.0, 0.0, 0.0, 0.0, -0.0, -0.0, 0.0, 0.0, -0.04, -0.04, -0.0, 0.0, 0.05, 0.05, 1.54, 0.06, -1.54, -0.06, 1.55, -0.03, -1.55, 0.03, 1.54, -0.0, -1.54, 0.0, 1.55, -0.0, -1.55, 0.0, 1.55, 0.0, -1.55, 0.0, 1.55, 0.0, -1.55, -0.0, 1.55, -0.01, -1.55, -0.02, 1.54, -0.0, -1.55, -0.01, 1.57, -0.02, -1.56, 0.08, 1.54, 0.06, -1.54, -0.06, 1.55, -0.03, -1.55, 0.03, 1.54, -0.0, -1.54, 0.0, 1.55, -0.0, -1.55, 0.0, 1.55, -0.0, -1.55, -0.0, 1.55, 0.0, -1.55, -0.0, 1.55, 0.02, -1.55, 0.01, 1.55, -0.0, -1.55, -0.01, 1.57, -0.07, -1.56, 0.02], "structure": {"cell_A": [[5.718, 0.0, 0.0], [0.0, 5.719, 0.0], [0.0, 0.0, 51.2]], "symbols": "Sr Sr O O O O Sn Sn O O Sr Sr O O O O Sn Sn O O Sr Sr O O O O Sn Sn O O Sr Sr O O O O Sn Sn O O Sr Sr O O O O Sn Sn O O Ni O Ni O Ni O Ni O Ni O Ni O Ni O Ni O Ni O Ni O Ni O Ni O Ni O Ni O Ni O Ni O Ni O Ni O Ni O Ni O Ni O Ni O Ni O Ni O Ni O Ni O Ni O Ni O Ni O Ni O Ni O Ni O Ni O Ni O Ni O Ni O", "substrate_atoms": 50, "positions_from_the_learned_potential_A": [[2.77, 5.52, 7.02], [0.09, 2.67, 7.02], [2.56, 2.95, 6.85], [0.3, 0.09, 6.84], [4.04, 1.17, 8.64], [4.54, 4.03, 8.64], [2.87, 2.85, 8.86], [5.71, 5.71, 8.86], [1.67, 4.52, 9.14], [1.19, 1.66, 9.14], [2.84, 0.16, 10.92], [0.02, 3.02, 10.91], [3.23, 2.78, 10.89], [5.35, 5.64, 10.89], [1.24, 1.62, 12.63], [1.62, 4.47, 12.63], [0.0, 0.0, 12.91], [2.86, 2.86, 12.91], [4.48, 4.1, 13.19], [4.1, 1.24, 13.19], [2.89, 5.57, 14.93], [5.69, 2.71, 14.93], [2.48, 2.93, 14.93], [0.38, 0.07, 14.93], [4.1, 1.24, 16.67], [4.48, 4.1, 16.67], [2.86, 2.86, 16.95], [0.0, 0.0, 16.95], [1.62, 4.47, 17.23], [1.24, 1.62, 17.23], [2.83, 0.15, 18.97], [0.03, 3.01, 18.97], [3.24, 2.79, 18.97], [5.34, 5.65, 18.97], [1.21, 1.65, 20.77], [1.65, 4.51, 20.77], [5.7, 0.01, 20.97], [2.88, 2.87, 20.97], [4.5, 4.09, 21.29], [4.08, 1.23, 21.29], [2.85, 5.62, 23.05], [0.01, 2.76, 23.05], [2.56, 2.9, 23.0], [0.29, 0.04, 23.0], [4.29, 1.4, 25.01], [4.29, 4.26, 25.0], [2.84, 2.83, 24.98], [0.02, 5.69, 24.98], [1.43, 4.26, 25.18], [1.43, 1.4, 25.18], [1.42, 1.4, 44.35], [2.85, 2.83, 44.36], [4.28, 1.4, 44.35], [5.71, 2.83, 44.36], [2.85, 2.83, 42.22], [4.28, 1.4, 42.19], [5.71, 2.83, 42.22], [1.42, 1.4, 42.2], [4.28, 1.4, 40.08], [5.71, 2.83, 40.06], [1.42, 1.4, 40.08], [2.85, 2.83, 40.06], [5.71, 2.83, 37.94], [1.42, 1.4, 37.94], [2.85, 2.83, 37.94], [4.28, 1.4, 37.94], [1.43, 1.4, 35.83], [2.86, 2.83, 35.83], [4.29, 1.4, 35.83], [5.72, 2.83, 35.83], [2.86, 2.83, 33.73], [4.29, 1.4, 33.73], [0.0, 2.83, 33.73], [1.43, 1.4, 33.73], [4.29, 1.4, 31.58], [0.0, 2.83, 31.62], [1.43, 1.4, 31.58], [2.86, 2.83, 31.61], [5.72, 2.83, 29.43], [1.43, 1.4, 29.48], [2.86, 2.83, 29.46], [4.29, 1.4, 29.49], [1.43, 1.4, 27.25], [2.88, 2.83, 27.18], [4.29, 1.4, 27.23], [5.71, 2.83, 27.45], [1.42, 4.26, 44.35], [2.85, 5.69, 44.36], [4.28, 4.26, 44.35], [5.71, 5.69, 44.36], [2.85, 5.69, 42.22], [4.28, 4.26, 42.19], [5.71, 5.69, 42.22], [1.42, 4.26, 42.2], [4.28, 4.26, 40.08], [5.71, 5.69, 40.06], [1.42, 4.26, 40.08], [2.85, 5.69, 40.06], [5.71, 5.69, 37.94], [1.42, 4.26, 37.94], [2.85, 5.69, 37.94], [4.28, 4.26, 37.94], [1.43, 4.26, 35.83], [2.86, 5.69, 35.83], [4.29, 4.26, 35.83], [5.72, 5.69, 35.83], [2.86, 5.69, 33.73], [4.29, 4.26, 33.73], [0.0, 5.69, 33.73], [1.43, 4.26, 33.73], [4.29, 4.26, 31.58], [0.0, 5.69, 31.61], [1.43, 4.26, 31.58], [2.86, 5.69, 31.62], [5.72, 5.69, 29.46], [1.43, 4.26, 29.48], [2.86, 5.69, 29.43], [4.29, 4.26, 29.49], [1.43, 4.26, 27.25], [2.87, 5.69, 27.45], [4.29, 4.26, 27.23], [5.7, 5.69, 27.18]], "relaxed_positions_A": [[2.77, 5.52, 7.02], [0.09, 2.67, 7.02], [2.56, 2.95, 6.85], [0.3, 0.09, 6.84], [4.04, 1.17, 8.64], [4.54, 4.03, 8.64], [2.87, 2.85, 8.86], [5.71, 5.71, 8.86], [1.67, 4.52, 9.14], [1.19, 1.66, 9.14], [2.84, 0.16, 10.92], [0.02, 3.02, 10.91], [3.23, 2.78, 10.89], [5.35, 5.64, 10.89], [1.24, 1.62, 12.63], [1.62, 4.47, 12.63], [0.0, 0.0, 12.91], [2.86, 2.86, 12.91], [4.48, 4.1, 13.19], [4.1, 1.24, 13.19], [2.89, 5.57, 14.93], [5.69, 2.71, 14.93], [2.48, 2.93, 14.93], [0.38, 0.07, 14.93], [4.1, 1.24, 16.67], [4.48, 4.1, 16.67], [2.86, 2.86, 16.95], [0.0, 0.0, 16.95], [1.62, 4.47, 17.23], [1.24, 1.62, 17.23], [2.83, 0.15, 18.97], [0.03, 3.01, 18.97], [3.24, 2.79, 18.97], [5.34, 5.65, 18.97], [1.22, 1.64, 20.75], [1.64, 4.5, 20.75], [5.71, 0.01, 20.99], [2.87, 2.87, 20.99], [4.52, 4.06, 21.28], [4.06, 1.21, 21.28], [2.86, 5.64, 23.12], [0.0, 2.78, 23.12], [2.56, 2.9, 23.02], [0.31, 0.04, 23.02], [4.29, 1.4, 24.95], [4.3, 4.26, 24.94], [2.85, 2.83, 25.02], [0.02, 5.69, 25.02], [1.43, 4.26, 25.19], [1.43, 1.4, 25.19], [1.41, 1.4, 44.26], [2.84, 2.83, 44.27], [4.26, 1.4, 44.26], [5.69, 2.83, 44.27], [2.84, 2.83, 42.13], [4.26, 1.4, 42.11], [5.69, 2.83, 42.13], [1.41, 1.4, 42.11], [4.27, 1.4, 39.99], [5.7, 2.83, 39.97], [1.41, 1.4, 39.99], [2.84, 2.83, 39.97], [5.7, 2.83, 37.85], [1.41, 1.4, 37.85], [2.84, 2.83, 37.85], [4.27, 1.4, 37.85], [1.41, 1.4, 35.75], [2.84, 2.83, 35.75], [4.27, 1.4, 35.75], [5.7, 2.83, 35.75], [2.85, 2.83, 33.64], [4.28, 1.4, 33.64], [-0.01, 2.83, 33.64], [1.42, 1.4, 33.64], [4.28, 1.4, 31.53], [-0.0, 2.83, 31.54], [1.43, 1.4, 31.53], [2.86, 2.83, 31.52], [5.72, 2.83, 29.42], [1.43, 1.4, 29.41], [2.86, 2.83, 29.43], [4.29, 1.4, 29.41], [1.43, 1.4, 27.27], [2.88, 2.83, 27.16], [4.29, 1.4, 27.27], [5.71, 2.83, 27.41], [1.41, 4.26, 44.26], [2.84, 5.69, 44.27], [4.26, 4.26, 44.26], [5.69, 5.69, 44.27], [2.84, 5.69, 42.13], [4.26, 4.26, 42.11], [5.69, 5.69, 42.13], [1.41, 4.26, 42.11], [4.27, 4.26, 39.99], [5.7, 5.69, 39.97], [1.41, 4.26, 39.99], [2.84, 5.69, 39.97], [5.7, 5.69, 37.85], [1.41, 4.26, 37.85], [2.84, 5.69, 37.85], [4.27, 4.26, 37.85], [1.41, 4.26, 35.75], [2.84, 5.69, 35.75], [4.27, 4.26, 35.75], [5.7, 5.69, 35.75], [2.85, 5.69, 33.64], [4.28, 4.26, 33.64], [-0.01, 5.69, 33.64], [1.42, 4.26, 33.64], [4.29, 4.26, 31.53], [-0.01, 5.69, 31.52], [1.43, 4.26, 31.53], [2.86, 5.69, 31.54], [5.72, 5.69, 29.43], [1.43, 4.26, 29.41], [2.86, 5.69, 29.42], [4.29, 4.26, 29.41], [1.43, 4.26, 27.27], [2.88, 5.69, 27.41], [4.29, 4.26, 27.27], [5.7, 5.69, 27.16]], "largest_force_eV_per_A": 0.05}, "run_times": ["structure search with the learned potential PET-MAD and D3 (122 atoms): 288 s on 16 vCPUs (AMD EPYC).", "r²SCAN+rVV10 potentials and edges of a bulk crystal in our DFT code, 2 runs (4 to 20 atoms): 7 to 15 s each on 16 vCPUs (AMD EPYC).", "HSE06 band edges of a bulk crystal in our DFT code (20 atoms): 12 s on 60 vCPUs (AMD EPYC).", "HSE06 band edges of a bulk crystal in our DFT code (4 atoms): 9 s on 16 vCPUs (AMD EPYC).", "r²SCAN+rVV10 relaxation of a slab in our DFT code, 5 runs (50 to 122 atoms): 58 to 1,884 s each on 16 vCPUs (AMD EPYC, Intel Xeon).", "r²SCAN+rVV10 single point of a slab in our DFT code, 5 runs (50 to 122 atoms): 20 to 312 s each on 16 vCPUs (AMD EPYC, Intel Xeon)."]}